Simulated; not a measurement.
{"material": "Fm-3m Ni(111) on Pa-3 ZnSe₂(110)", "family": "metals on semiconductors and insulators", "design": {"substrate": "ZnSe2", "film": "Ni", "fit": 1}, "method": "One abrupt interface between two stoichiometric slabs in vacuum, at 0 K, with the film strained to the substrate. Indices are on the axes of each space group's standard setting. Each crystal was relaxed beforehand in r²SCAN+rVV10 in VASP. The learned potential PET-MAD ranked its faces and endings, and with D3 chose the arrangement, and but for magnetic metals and some other magnets set the film's thinning and inner displacements and each slab's far face, which DFT holds as they are. r²SCAN+rVV10 in our DFT code (PAW, 480 eV, dipole correction) relaxed up to 6 Å on each side of the interface, and the same atoms of each slab alone, for up to three pairs of endings. The values are those of the pair with the highest work of separation less the cost of its two cuts, which is the potential's less what the bare slabs gain in DFT. Band edges are those of the unstrained bulk crystals in HSE06, plus any spin–orbit shift from r²SCAN in VASP, lined up by the atoms' potentials in each slab's middle, and followed to the interface along any field there.", "check_against_measurements": {"summary": "The barriers were compared with published measurements on 249 pairs, whatever face was measured and with a pair's two barriers related by its measured gap, and were 0.45 eV off for electrons and 0.53 for holes (root mean square), with the largest misses on wide gaps. Their differences between two substrates under one metal beat predicting none, though for electrons only narrowly without the gaps of over 5 eV, but those between two metals on one substrate didn't: they were 0.44 eV off against 0.38, though 70% of those measured at 0.2 eV or more had the right sign. The works were compared with those of 62 pairs, mostly from liquid drops on ceramics or glass and then raised by 28% (the median by which the solid metals' calculated surface energies exceed their liquids' measured surface tensions), and were 0.76 J/m² too high on average, most of all on nitrides, SiC and diamond, and their differences were worse than predicting none (1.04 against 0.54 J/m²). The dipole is unchecked. Where two metals' barriers were calculated to differ by 0.65 eV or more, the measured difference was typically a third of that, so a ranking of metals is the calculation's, and may not hold in real contacts. The 25 electron barriers that were calculated at 0.6 eV or less, with 1.5 eV or more for holes, were 0.5 eV too low on average. About a fifth of the library was added after this comparison: most of its magnets, ordered alloys and semimetals, every crystal of over 24 atoms, and those with Pr, Nd or a noble gas. Eleven electron barriers with those metals, seven of them Cr's, were then 0.77 eV off, or 0.43 without Cr on BN, which was 2.2 eV too low. Three more were stopped unfinished.", "properties": {"electron barrier": {"bar": "missed, with an error in a change of substrate of 0.63 eV, against a bar of 0.40 and 1.31 for predicting no change", "least_change_taken_as_resolved": "0.65 eV"}, "hole barrier": {"bar": "missed, with an error in a change of substrate of 0.80 eV, against a bar of 0.40 and 1.71 for predicting no change", "least_change_taken_as_resolved": "0.8 eV"}}, "failed": {"a barrier's change between two metals on one substrate": "an error of 0.44 eV, against a bar of 0.40 and 0.38 for predicting no change", "work of separation": "an error in a change of 1.04 J/m², against a bar of 0.45 and 0.54 for predicting no change"}}, "known_limit": "Against measurements of liquid metals on crystals with a gap, this method's works of separation did worse than predicting no change. They are those of ideal, clean faces, and can be many times the measured ones, above all on diamond, SiC and nitrides.", "warnings": ["Nothing tests how far the two crystals would react in time, or whether this interface could be grown. Other faces, endings or oxygen contents can give very different values."], "caution": "Some of these results are doubtful; see the notes after them.", "substrate": {"formula": "ZnSe2", "space_group": "Pa-3", "lattice_lengths_A": [6.28, 6.28, 6.28], "face": "(110)", "cells_in_the_ending": 1, "outer_planes_before_relaxing": "Se, Zn₂Se₂ at 1.0 Å, Se₂ at 2.1 Å (the cut goes through a plane of Se₂, and leaves it partly filled, with Se)", "on_the_relaxed_bare_face": "each element's outermost atom lies at a depth of 0.0 Å for Se and 1.4 Å for Zn", "hse06_gap_eV": 1.65, "r2scan_rvv10_gap_without_spin_orbit_coupling_eV": 1.12, "spin_orbit_coupling_included": true, "bare_ionisation_energy_eV": 5.49, "bare_electron_affinity_eV": 3.84}, "film": {"formula": "Ni", "space_group": "Fm-3m", "lattice_lengths_A": [3.469, 3.469, 3.469], "face": "(111)", "cells_in_the_ending": 1, "outer_planes_before_relaxing": "Ni, Ni at 2.0 Å", "note": "The lattice lengths are the unstrained crystal's, and the bare levels the strained film's.", "bare_work_function_eV": 5.04}, "fit": "11 cells of Ni(111) on 1 of ZnSe₂(110), with [2-31] along [001], in 55.8 Å² and 126 atoms; the film is strained by +1.9% and −4.5% in the plane and +1.4% along its normal", "values": {"electron_barrier_eV": 1.31, "hole_barrier_eV": 0.34, "work_of_separation_J_per_m2": 2.11, "shortest_distance_across_A": 2.24, "interface_dipole_eV": -0.11}, "standard_errors": {}, "definitions": {"electron_barrier_eV": "The substrate's conduction edge less the Fermi level.", "hole_barrier_eV": "The Fermi level less the substrate's valence edge.", "work_of_separation_J_per_m2": "The energy to part the interface into two relaxed slabs, with the film still strained.", "shortest_distance_across_A": "The shortest distance between an atom of the substrate and one of the film.", "interface_dipole_eV": "How far joining raises the film's levels against the substrate's, from where a common vacuum level puts them."}, "search": ["the learned potential PET-MAD, with D3's dispersion, relaxed 32 placings, and has a work of separation of 2.34 J/m² for this one", "ZnSe₂ ends, before relaxing and in one cell of its face, in Se, Zn₂Se₂ at 1.0 Å, Se₂ at 2.1 Å (the cut goes through a plane of Se₂, and leaves it partly filled, with Se)", "in the search, ferromagnetic Ni kept its bulk's structure throughout"], "other_endings": [], "bonding": "shortest distance across 2.24 Å (Ni–Se, the film's atom first); contacts within 1.17 times their covalent radii and 0.7 Å of both atoms' shortest: Ni–Se 16.1 per nm² at 2.24–2.36 Å, Ni–Zn 9.0 per nm² at 2.38–2.60 Å", "structure": {"cell_A": [[6.28, 0.0, 0.0], [0.0, 8.881, 0.0], [0.0, 0.0, 48.0]], "symbols": "Se Zn Zn Se Se Se Se Zn Zn Se Se Se Se Zn Zn Se Se Se Se Zn Zn Se Se Se Se Zn Zn Se Se Se Se Zn Zn Se Se Se Se Zn Zn Se Se Se Se Zn Zn Se Se Se Se Zn Zn Se Se Se Se Zn Zn Se Se Se Ni Ni Ni Ni Ni Ni Ni Ni Ni Ni Ni Ni Ni Ni Ni Ni Ni Ni Ni Ni Ni Ni Ni Ni Ni Ni Ni Ni Ni Ni Ni Ni Ni Ni Ni Ni Ni Ni Ni Ni Ni Ni Ni Ni Ni Ni Ni Ni Ni Ni Ni Ni Ni Ni Ni Ni Ni Ni Ni Ni Ni Ni Ni Ni Ni Ni", "substrate_atoms": 60, "positions_from_the_learned_potential_A": [[5.27, 6.66, 7.17], [3.24, 2.3, 8.66], [3.23, 6.68, 8.51], [5.52, 1.34, 8.08], [0.81, 3.15, 8.15], [0.6, 6.74, 8.94], [3.87, 4.52, 9.55], [6.22, 0.06, 10.23], [0.17, 4.4, 10.32], [2.38, 0.93, 10.5], [3.82, 7.94, 10.55], [2.46, 4.44, 11.47], [5.61, 2.23, 11.68], [3.14, 6.66, 12.66], [3.14, 2.22, 12.66], [5.6, 5.69, 12.66], [0.68, 7.63, 12.66], [0.68, 2.22, 13.63], [3.82, 0.0, 13.91], [0.0, 4.44, 14.88], [0.0, 0.0, 14.88], [2.46, 5.41, 14.88], [3.82, 3.47, 14.88], [2.46, 0.0, 15.85], [5.6, 6.66, 16.13], [3.14, 2.22, 17.1], [3.14, 6.66, 17.1], [5.6, 1.25, 17.1], [0.68, 3.19, 17.1], [0.68, 6.66, 18.07], [3.82, 4.44, 18.35], [0.0, 0.0, 19.32], [0.0, 4.44, 19.32], [2.46, 0.97, 19.32], [3.82, 7.91, 19.32], [2.46, 4.44, 20.29], [5.6, 2.22, 20.57], [3.14, 6.66, 21.54], [3.14, 2.22, 21.54], [5.6, 5.69, 21.54], [0.68, 7.63, 21.54], [0.68, 2.22, 22.51], [3.82, 0.0, 22.79], [0.01, 4.42, 23.89], [6.27, 0.02, 23.79], [2.43, 5.39, 23.64], [3.87, 3.51, 23.61], [2.51, 8.83, 24.78], [5.7, 6.77, 25.07], [3.16, 2.31, 25.69], [3.16, 6.54, 25.77], [5.52, 1.28, 26.1], [0.71, 3.12, 25.99], [0.81, 6.97, 27.02], [3.66, 4.44, 26.91], [6.24, 0.08, 28.42], [4.92, 4.96, 28.73], [2.05, 1.6, 28.86], [4.05, 7.63, 28.83], [1.27, 4.58, 28.91], [1.24, 4.43, 40.83], [0.29, 3.35, 38.8], [1.62, 3.08, 36.77], [1.24, 4.43, 34.74], [0.29, 3.35, 32.71], [1.62, 3.08, 30.67], [5.81, 6.04, 40.83], [4.86, 4.97, 38.8], [6.19, 4.7, 36.77], [5.81, 6.04, 34.74], [4.86, 4.97, 32.71], [6.19, 4.7, 30.67], [3.52, 5.24, 40.83], [2.57, 4.16, 38.8], [3.9, 3.89, 36.77], [3.52, 5.24, 34.74], [2.57, 4.16, 32.71], [3.9, 3.89, 30.67], [0.1, 8.47, 40.83], [5.43, 7.39, 38.8], [0.48, 7.12, 36.77], [0.1, 8.47, 34.74], [5.43, 7.39, 32.71], [0.48, 7.12, 30.67], [4.09, 7.66, 40.83], [3.14, 6.58, 38.8], [4.48, 6.31, 36.77], [4.09, 7.66, 34.74], [3.14, 6.58, 32.71], [4.48, 6.31, 30.67], [1.81, 6.85, 40.83], [0.86, 5.77, 38.8], [2.19, 5.5, 36.77], [1.81, 6.85, 34.74], [0.86, 5.77, 32.71], [2.19, 5.5, 30.67], [0.67, 2.01, 40.83], [6.0, 0.93, 38.8], [1.05, 0.66, 36.77], [0.67, 2.01, 34.74], [6.0, 0.93, 32.71], [1.05, 0.66, 30.67], [4.67, 1.2, 40.83], [3.71, 0.12, 38.8], [5.05, 8.73, 36.77], [4.67, 1.2, 34.74], [3.71, 0.12, 32.71], [5.05, 8.73, 30.67], [2.38, 0.39, 40.83], [1.43, 8.2, 38.8], [2.76, 7.93, 36.77], [2.38, 0.39, 34.74], [1.43, 8.2, 32.71], [2.76, 7.93, 30.67], [5.24, 3.62, 40.83], [4.28, 2.54, 38.8], [5.62, 2.28, 36.77], [5.24, 3.62, 34.74], [4.28, 2.54, 32.71], [5.62, 2.28, 30.67], [2.95, 2.81, 40.83], [2.0, 1.74, 38.8], [3.33, 1.47, 36.77], [2.95, 2.81, 34.74], [2.0, 1.74, 32.71], [3.33, 1.47, 30.67]], "relaxed_positions_A": [[5.27, 6.66, 7.17], [3.24, 2.3, 8.66], [3.23, 6.68, 8.51], [5.52, 1.34, 8.08], [0.81, 3.15, 8.15], [0.6, 6.74, 8.94], [3.87, 4.52, 9.55], [6.22, 0.06, 10.23], [0.17, 4.4, 10.32], [2.38, 0.93, 10.5], [3.82, 7.94, 10.55], [2.46, 4.44, 11.47], [5.61, 2.23, 11.68], [3.14, 6.66, 12.66], [3.14, 2.22, 12.66], [5.6, 5.69, 12.66], [0.68, 7.63, 12.66], [0.68, 2.22, 13.63], [3.82, 0.0, 13.91], [0.0, 4.44, 14.88], [0.0, 0.0, 14.88], [2.46, 5.41, 14.88], [3.82, 3.47, 14.88], [2.46, 0.0, 15.85], [5.6, 6.66, 16.13], [3.14, 2.22, 17.1], [3.14, 6.66, 17.1], [5.6, 1.25, 17.1], [0.68, 3.19, 17.1], [0.68, 6.66, 18.07], [3.82, 4.44, 18.35], [0.0, 0.0, 19.32], [0.0, 4.44, 19.32], [2.46, 0.97, 19.32], [3.82, 7.91, 19.32], [2.46, 4.44, 20.29], [5.6, 2.22, 20.57], [3.14, 6.66, 21.54], [3.14, 2.22, 21.54], [5.6, 5.69, 21.54], [0.68, 7.63, 21.54], [0.68, 2.22, 22.51], [3.82, 0.0, 22.79], [0.02, 4.41, 23.87], [6.27, 0.03, 23.78], [2.44, 5.39, 23.66], [3.86, 3.5, 23.62], [2.51, 8.84, 24.78], [5.68, 6.77, 25.04], [3.12, 2.32, 25.7], [3.17, 6.53, 25.78], [5.53, 1.31, 26.12], [0.7, 3.17, 26.01], [0.79, 6.94, 26.97], [3.67, 4.44, 26.97], [6.29, 0.11, 28.31], [5.0, 4.98, 28.74], [2.14, 1.57, 28.8], [4.11, 7.6, 28.82], [1.3, 4.71, 28.95], [1.14, 4.39, 40.82], [0.19, 3.31, 38.78], [1.52, 3.04, 36.75], [1.19, 4.4, 34.74], [0.28, 3.34, 32.72], [1.66, 3.07, 30.56], [5.71, 6.0, 40.82], [4.75, 4.93, 38.78], [6.09, 4.66, 36.75], [5.75, 6.02, 34.74], [4.83, 4.96, 32.74], [6.2, 4.7, 30.78], [3.42, 5.2, 40.82], [2.47, 4.12, 38.78], [3.8, 3.85, 36.75], [3.47, 5.21, 34.75], [2.55, 4.14, 32.72], [3.96, 3.9, 30.77], [-0.0, 8.43, 40.82], [5.32, 7.35, 38.78], [0.38, 7.08, 36.75], [0.05, 8.46, 34.73], [5.43, 7.39, 32.73], [0.53, 7.14, 30.72], [3.99, 7.62, 40.82], [3.04, 6.54, 38.78], [4.37, 6.27, 36.75], [4.06, 7.65, 34.75], [3.14, 6.59, 32.76], [4.52, 6.31, 30.73], [1.71, 6.81, 40.82], [0.76, 5.74, 38.78], [2.09, 5.47, 36.75], [1.76, 6.84, 34.74], [0.85, 5.78, 32.76], [2.25, 5.56, 30.78], [0.57, 1.97, 40.82], [5.9, 0.89, 38.78], [0.95, 0.62, 36.75], [0.62, 1.98, 34.72], [5.99, 0.91, 32.67], [1.06, 0.64, 30.6], [4.56, 1.16, 40.82], [3.61, 0.08, 38.78], [4.94, 8.7, 36.75], [4.62, 1.18, 34.73], [3.72, 0.12, 32.72], [5.1, 8.76, 30.61], [2.28, 0.35, 40.82], [1.33, 8.16, 38.78], [2.66, 7.89, 36.75], [2.33, 0.37, 34.72], [1.42, 8.19, 32.69], [2.78, 7.93, 30.7], [5.13, 3.58, 40.82], [4.18, 2.51, 38.78], [5.51, 2.24, 36.75], [5.19, 3.6, 34.75], [4.28, 2.53, 32.74], [5.64, 2.28, 30.73], [2.85, 2.78, 40.82], [1.9, 1.7, 38.78], [3.23, 1.43, 36.75], [2.9, 2.79, 34.73], [1.99, 1.73, 32.69], [3.4, 1.49, 30.72]], "largest_force_eV_per_A": 0.037}, "notes_on_the_results": {"warnings": ["ZnSe₂'s bare levels, and so the dipole, are those of its partly filled plane, and may be far from a real surface's. So may the line-up, where the crystals hardly bond.", "The joined cell has rearranged, moving an atom of Zn in ZnSe₂ by 1.5 Å, and another search could end elsewhere.", "The crystals have begun to react or mix, and the values include that. These atoms have lost at least half of their shortest bonds to their own crystal, and are bonded to the other: 1 Se of ZnSe₂ (from Zn to Ni)."]}, "run_times": ["structure search with the learned potential PET-MAD and D3 (126 atoms): 240 s on 16 vCPUs (Intel Xeon).", "r²SCAN+rVV10 potentials and edges of a bulk crystal in our DFT code (12 atoms): 4 s on 16 vCPUs (AMD EPYC).", "HSE06 band edges of a bulk crystal in our DFT code (12 atoms): 35 s on 16 vCPUs (Intel Xeon).", "r²SCAN+rVV10 relaxation of a slab in our DFT code, 3 runs (60 to 126 atoms): 104 to 3,136 s each on 16 vCPUs (Intel Xeon).", "r²SCAN+rVV10 single point of a slab in our DFT code (126 atoms): 1,284 s on 60 vCPUs (Intel Xeon).", "r²SCAN+rVV10 single point of a slab in our DFT code, 2 runs (60 to 66 atoms): 119 to 244 s each on 16 vCPUs (Intel Xeon)."]}